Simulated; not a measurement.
{"material": "Fm-3m ZrO₂(111) on I-42d ZnSnSb₂(101)", "family": "junctions of semiconductors and insulators", "design": {"substrate": "ZnSnSb2", "film": "ZrO2 Fm-3m", "fit": 1}, "method": "One abrupt interface between two stoichiometric slabs in vacuum, at 0 K, with the film strained to the substrate. Indices are on the axes of each space group's standard setting. Each crystal was relaxed beforehand in r²SCAN+rVV10 in VASP. The learned potential PET-MAD ranked its faces and endings, and with D3 chose the arrangement, and but for magnetic metals and some other magnets set the film's thinning and inner displacements and each slab's far face, which DFT holds as they are. r²SCAN+rVV10 in our DFT code (PAW, 480 eV, dipole correction) relaxed up to 6 Å on each side of the interface, and the same atoms of each slab alone, for up to three pairs of endings. The values are those of the pair with the highest work of separation less the cost of its two cuts, which is the potential's less what the bare slabs gain in DFT. Band edges are those of the unstrained bulk crystals in HSE06, plus any spin–orbit shift from r²SCAN in VASP, lined up by the atoms' potentials in each slab's middle, and followed to the interface along any field there.", "check_against_measurements": {"summary": "The valence offsets were compared with published measurements on 103 pairs, whatever face was measured, and the conduction offsets on 40, many of them derived from measured gaps. They were 0.91 and 0.93 eV off (root mean square). Half of the valence offsets were within 0.38 eV, but 19 missed by over 1 eV, and the worst by 3.9 eV. Sorted afterwards, those with a face that is said to be made neutral by a partly filled plane, or with a warning of a field, did no better than predicting no change, and those with a gap of over 6 eV were about 1.2 eV off. The work and the dipole are unchecked. About a fifth of the library was added after this comparison: most of its magnets, ordered alloys and semimetals, every crystal of over 24 atoms, and those with Pr, Nd or a noble gas.", "properties": {"valence offset": {"bar": "missed, with a mean error in a change of 0.92 eV, against a bar of 0.35 and 1.76 for predicting no change", "least_change_taken_as_resolved": "0.95 eV"}, "conduction offset": {"bar": "missed, with a mean error in a change of 0.70 eV, against a bar of 0.35 and 1.42 for predicting no change", "least_change_taken_as_resolved": "0.95 eV"}}}, "known_limit": "Our DFT code often warns that a k-mesh, which is shifted off Γ, lacks the crystal's symmetry. For 107 bulk crystals with that warning, the HSE06 gaps were within 0.1 eV of VASP's. Its effect on the slabs is untested.", "warnings": ["Nothing tests how far the two crystals would react in time, or whether this interface could be grown. Other faces, endings or oxygen contents can give very different values."], "caution": "Some of these results are doubtful; see the notes after them.", "substrate": {"formula": "ZnSnSb2", "space_group": "I-42d", "lattice_lengths_A": [6.287, 6.287, 12.616], "face": "(101)", "cells_in_the_ending": 2, "outer_planes_before_relaxing": "Sb, Zn₂ at 0.7 Å, Sb₂ at 1.3 Å, Sn₂ at 2.1 Å", "on_the_relaxed_bare_face": "each element's outermost atom lies at a depth of 0.0 Å for Sb, 1.0 Å for Zn and 1.8 Å for Sn", "hse06_gap_eV": 0.36, "r2scan_rvv10_gap_without_spin_orbit_coupling_eV": 0.23, "spin_orbit_coupling_included": true, "bare_ionisation_energy_eV": 4.33, "bare_electron_affinity_eV": 3.97}, "film": {"formula": "ZrO2", "space_group": "Fm-3m", "lattice_lengths_A": [5.081, 5.081, 5.081], "face": "(111)", "cells_in_the_ending": 1, "outer_planes_before_relaxing": "O, Zr at 0.7 Å, O at 1.5 Å, O at 2.9 Å", "on_the_relaxed_bare_face": "each element's outermost atom lies at a depth of 0.0 Å for O and 0.8 Å for Zr", "note": "The lattice lengths are the unstrained crystal's, and the bare levels the strained film's.", "hse06_gap_eV": 5.0, "r2scan_rvv10_gap_without_spin_orbit_coupling_eV": 3.89, "spin_orbit_coupling_included": true, "bare_ionisation_energy_eV": 7.93, "bare_electron_affinity_eV": 2.94}, "fit": "8 cells of ZrO₂(111) on 2 of ZnSnSb₂(101), with [1-21] along [010], in 88.6 Å² and 232 atoms; the film is strained by +1.0% and −1.9% in the plane and +0.7% along its normal", "values": {"valence_offset_eV": -4.21, "conduction_offset_eV": 0.42, "work_of_separation_J_per_m2": 0.42, "shortest_distance_across_A": 2.06, "interface_dipole_eV": -0.61, "alignment": "straddling (type I), with the lower conduction edge in ZnSnSb₂ and the higher valence edge in ZnSnSb₂"}, "standard_errors": {}, "definitions": {"valence_offset_eV": "The film's valence edge less the substrate's.", "conduction_offset_eV": "The film's conduction edge less the substrate's.", "work_of_separation_J_per_m2": "The energy to part the interface into two relaxed slabs, with the film still strained.", "shortest_distance_across_A": "The shortest distance between an atom of the substrate and one of the film.", "interface_dipole_eV": "How far joining raises the film's levels against the substrate's, from where a common vacuum level puts them."}, "search": ["the learned potential PET-MAD, with D3's dispersion, relaxed 32 placings of 2 pairs of endings, and has a work of separation of 0.66 J/m² for this one", "ZnSnSb₂(101) is made neutral by a partly filled outer plane, and ends, before relaxing and in 2 cells of its face, in Sb, Zn₂ at 0.7 Å, Sb₂ at 1.3 Å, Sn₂ at 2.1 Å", "ZrO₂ ends, before relaxing and in one cell of its face, in O, Zr at 0.7 Å, O at 1.5 Å, O at 2.9 Å"], "other_endings": ["in the same DFT with ZnSnSb₂ ending in Zn, Sb at 0.7 Å, Zn at 1.4 Å, Sb₂ at 2.0 Å, which ranks 0.08 J/m² behind: valence offset −4.34 eV, conduction offset +0.29 eV, dipole −0.92 eV and work of separation 0.28 J/m², with a bare ionisation energy of 4.51 eV for ZnSnSb₂ and O–Zn nearest across (its joined cell's furthest atom, of Zn, moved 1.23 Å; less sure, for a rearranged joined cell and a rearranged bare slab)"], "bonding": "shortest distance across 2.06 Å (O–Zn, the film's atom first); contacts within 1.17 times their covalent radii and 0.7 Å of both atoms' shortest: O–Zn 2.3 per nm² at 2.06 Å, O–Sb 1.1 per nm² at 2.13 Å, Zr–Sb 2.3 per nm² at 3.06–3.25 Å", "structure": {"cell_A": [[6.287, 0.0, 0.0], [0.0, 14.096, 0.0], [0.0, 0.0, 56.0]], "symbols": "Sb Zn Zn Sb Sb Sn Sn Sb Sb Sn Sn Sb Sb Zn Zn Sb Sb Zn Zn Sb Sb Sn Sn Sb Sb Sn Sn Sb Sb Zn Zn Sb Sb Zn Zn Sb Sb Sn Sn Sb Sb Sn Sn Sb Sb Zn Zn Sb Sb Zn Zn Sb Sb Sn Sn Sb Sb Sn Sn Sb Sb Zn Zn Sb O Zr O O Zr O O Zr O O Zr O O Zr O O Zr O O Zr O O Zr O O Zr O O Zr O O Zr O O Zr O O Zr O O Zr O O Zr O O Zr O O Zr O O Zr O O Zr O O Zr O O Zr O O Zr O O Zr O O Zr O O Zr O O Zr O O Zr O O Zr O O Zr O O Zr O O Zr O O Zr O O Zr O O Zr O O Zr O O Zr O O Zr O O Zr O O Zr O O Zr O O Zr O O Zr O O Zr O O Zr O O Zr O O Zr O O Zr O O Zr O O Zr O O Zr O O Zr O O Zr O O Zr O O Zr O O Zr O O Zr O", "substrate_atoms": 64, "positions_from_the_learned_potential_A": [[2.22, 11.42, 6.56], [2.81, 13.87, 7.57], [5.15, 6.59, 7.85], [1.62, 2.17, 7.44], [4.32, 9.41, 7.57], [3.35, 4.48, 8.31], [0.14, 11.22, 8.49], [4.81, 13.47, 9.19], [1.27, 6.34, 9.16], [0.15, 1.6, 9.8], [3.01, 8.5, 9.94], [4.67, 3.66, 10.71], [1.59, 10.73, 10.85], [6.25, 5.64, 11.32], [3.23, 12.78, 11.23], [1.74, 0.75, 11.99], [4.88, 7.8, 11.99], [3.14, 2.86, 12.69], [0.0, 9.91, 12.69], [1.57, 4.9, 13.25], [4.72, 11.95, 13.25], [3.14, 7.08, 14.1], [0.0, 0.04, 14.1], [4.55, 2.15, 14.8], [1.4, 9.2, 14.8], [0.0, 4.26, 15.51], [3.14, 11.31, 15.51], [4.72, 6.45, 16.36], [1.57, 13.5, 16.36], [0.0, 8.49, 16.91], [3.14, 1.44, 16.91], [1.74, 3.55, 17.62], [4.88, 10.6, 17.62], [3.14, 5.66, 18.32], [0.0, 12.71, 18.32], [1.57, 7.7, 18.87], [4.72, 0.65, 18.87], [3.14, 9.89, 19.73], [0.0, 2.84, 19.73], [4.55, 4.95, 20.43], [1.4, 12.0, 20.43], [0.0, 7.07, 21.13], [3.14, 0.02, 21.13], [4.72, 9.25, 21.99], [1.57, 2.21, 21.99], [0.0, 11.29, 22.54], [3.14, 4.24, 22.54], [1.72, 6.38, 23.26], [4.92, 13.4, 23.26], [3.13, 8.5, 23.94], [0.12, 1.34, 24.03], [1.55, 10.5, 24.47], [4.74, 3.4, 24.41], [3.31, 12.51, 25.41], [6.06, 5.74, 25.23], [4.39, 7.87, 26.17], [1.68, 0.64, 26.11], [0.32, 9.59, 26.84], [3.15, 3.07, 26.72], [4.87, 11.71, 27.68], [1.27, 5.08, 27.52], [0.06, 13.83, 27.93], [2.29, 8.09, 27.94], [5.72, 2.77, 27.92], [3.97, 13.45, 49.44], [1.76, 13.45, 48.63], [2.89, 1.12, 47.88], [1.79, 13.45, 46.47], [2.85, 1.11, 45.72], [3.89, 13.45, 44.98], [2.8, 1.12, 43.51], [3.86, 13.45, 42.77], [1.77, 13.45, 42.03], [3.85, 13.45, 40.56], [1.76, 13.45, 39.82], [2.82, 1.12, 39.07], [1.75, 13.45, 37.61], [2.81, 1.12, 36.86], [3.86, 13.45, 36.12], [2.76, 1.1, 34.65], [3.85, 13.42, 33.95], [1.86, 13.46, 33.03], [4.03, 13.4, 31.46], [1.77, 13.5, 30.94], [2.76, 1.17, 30.23], [3.97, 2.88, 49.44], [1.76, 2.88, 48.63], [2.89, 4.64, 47.88], [1.79, 2.88, 46.47], [2.85, 4.64, 45.72], [3.89, 2.88, 44.98], [2.8, 4.64, 43.51], [3.86, 2.88, 42.77], [1.77, 2.88, 42.03], [3.85, 2.88, 40.56], [1.76, 2.88, 39.82], [2.82, 4.64, 39.07], [1.75, 2.88, 37.61], [2.81, 4.64, 36.86], [3.86, 2.88, 36.12], [2.79, 4.65, 34.67], [3.86, 2.86, 33.98], [1.86, 2.92, 33.2], [3.92, 2.87, 31.77], [1.93, 2.88, 31.12], [2.81, 4.62, 30.27], [0.82, 1.12, 49.44], [4.91, 1.12, 48.63], [6.03, 2.88, 47.88], [4.93, 1.12, 46.47], [5.99, 2.88, 45.72], [0.74, 1.12, 44.98], [5.94, 2.88, 43.51], [0.71, 1.12, 42.77], [4.91, 1.12, 42.03], [0.71, 1.12, 40.56], [4.9, 1.12, 39.82], [5.96, 2.88, 39.07], [4.9, 1.12, 37.61], [5.95, 2.88, 36.86], [0.72, 1.12, 36.12], [5.95, 2.87, 34.58], [0.72, 1.12, 33.94], [4.81, 1.05, 33.18], [0.61, 1.3, 31.81], [4.93, 1.1, 31.04], [5.7, 2.94, 29.95], [3.97, 6.4, 49.44], [1.76, 6.4, 48.63], [2.89, 8.16, 47.88], [1.79, 6.4, 46.47], [2.85, 8.16, 45.72], [3.89, 6.4, 44.98], [2.8, 8.16, 43.51], [3.86, 6.4, 42.77], [1.77, 6.4, 42.03], [3.85, 6.4, 40.56], [1.76, 6.4, 39.82], [2.82, 8.17, 39.07], [1.75, 6.4, 37.61], [2.81, 8.17, 36.86], [3.86, 6.4, 36.12], [2.73, 8.17, 34.62], [3.8, 6.4, 33.96], [1.75, 6.33, 33.12], [3.76, 6.51, 31.67], [1.7, 6.34, 30.97], [2.36, 8.1, 29.89], [0.82, 4.64, 49.44], [4.91, 4.64, 48.63], [6.03, 6.4, 47.88], [4.93, 4.64, 46.47], [5.99, 6.4, 45.72], [0.74, 4.64, 44.98], [5.94, 6.4, 43.51], [0.71, 4.64, 42.77], [4.91, 4.64, 42.03], [0.71, 4.64, 40.56], [4.9, 4.64, 39.82], [5.96, 6.4, 39.07], [4.9, 4.64, 37.61], [5.95, 6.4, 36.86], [0.72, 4.64, 36.12], [5.95, 6.41, 34.64], [0.72, 4.65, 33.95], [4.85, 4.71, 33.16], [0.62, 4.53, 31.69], [4.84, 4.73, 31.06], [5.89, 6.39, 30.21], [3.97, 9.93, 49.44], [1.76, 9.93, 48.63], [2.89, 11.69, 47.88], [1.79, 9.93, 46.47], [2.85, 11.68, 45.72], [3.89, 9.93, 44.98], [2.8, 11.69, 43.51], [3.86, 9.93, 42.77], [1.77, 9.93, 42.03], [3.85, 9.93, 40.56], [1.76, 9.93, 39.82], [2.82, 11.69, 39.07], [1.75, 9.93, 37.61], [2.81, 11.69, 36.86], [3.86, 9.93, 36.12], [2.72, 11.69, 34.66], [3.81, 9.92, 33.97], [1.75, 10.0, 33.08], [3.74, 9.76, 31.57], [1.61, 9.97, 30.98], [2.58, 11.66, 30.26], [0.82, 8.16, 49.44], [4.91, 8.16, 48.63], [6.03, 9.93, 47.88], [4.93, 8.16, 46.47], [5.99, 9.92, 45.72], [0.74, 8.16, 44.98], [5.94, 9.93, 43.51], [0.71, 8.17, 42.77], [4.91, 8.17, 42.03], [0.71, 8.16, 40.56], [4.9, 8.17, 39.82], [5.96, 9.93, 39.07], [4.9, 8.16, 37.61], [5.95, 9.93, 36.86], [0.72, 8.17, 36.12], [5.95, 9.95, 34.61], [0.68, 8.15, 33.99], [4.88, 8.18, 33.21], [0.67, 8.11, 31.82], [5.04, 8.11, 31.11], [5.92, 9.81, 30.19], [0.82, 11.69, 49.44], [4.91, 11.69, 48.63], [6.03, 13.45, 47.88], [4.93, 11.69, 46.47], [5.99, 13.45, 45.72], [0.74, 11.69, 44.98], [5.94, 13.45, 43.51], [0.71, 11.69, 42.77], [4.91, 11.69, 42.03], [0.71, 11.69, 40.56], [4.9, 11.69, 39.82], [5.96, 13.45, 39.07], [4.9, 11.69, 37.61], [5.95, 13.45, 36.86], [0.72, 11.69, 36.12], [5.97, 13.43, 34.56], [0.7, 11.68, 33.91], [4.71, 11.61, 33.13], [0.44, 11.79, 31.66], [4.71, 11.46, 30.95], [0.03, 13.94, 29.88]], "relaxed_positions_A": [[2.22, 11.42, 6.56], [2.81, 13.87, 7.57], [5.15, 6.59, 7.85], [1.62, 2.17, 7.44], [4.32, 9.41, 7.57], [3.35, 4.48, 8.31], [0.14, 11.22, 8.49], [4.81, 13.47, 9.19], [1.27, 6.34, 9.16], [0.15, 1.6, 9.8], [3.01, 8.5, 9.94], [4.67, 3.66, 10.71], [1.59, 10.73, 10.85], [6.25, 5.64, 11.32], [3.23, 12.78, 11.23], [1.74, 0.75, 11.99], [4.88, 7.8, 11.99], [3.14, 2.86, 12.69], [0.0, 9.91, 12.69], [1.57, 4.9, 13.25], [4.72, 11.95, 13.25], [3.14, 7.08, 14.1], [0.0, 0.04, 14.1], [4.55, 2.15, 14.8], [1.4, 9.2, 14.8], [0.0, 4.26, 15.51], [3.14, 11.31, 15.51], [4.72, 6.45, 16.36], [1.57, 13.5, 16.36], [0.0, 8.49, 16.91], [3.14, 1.44, 16.91], [1.74, 3.55, 17.62], [4.88, 10.6, 17.62], [3.14, 5.66, 18.32], [0.0, 12.71, 18.32], [1.57, 7.7, 18.87], [4.72, 0.65, 18.87], [3.14, 9.89, 19.73], [0.0, 2.84, 19.73], [4.55, 4.95, 20.43], [1.4, 12.0, 20.43], [0.0, 7.07, 21.13], [3.14, 0.02, 21.13], [4.72, 9.25, 21.99], [1.57, 2.21, 21.99], [0.0, 11.29, 22.54], [3.14, 4.24, 22.54], [1.71, 6.37, 23.29], [4.93, 13.41, 23.23], [3.16, 8.48, 23.94], [0.11, 1.35, 24.03], [1.57, 10.49, 24.41], [4.7, 3.39, 24.47], [3.25, 12.54, 25.33], [6.08, 5.73, 25.29], [4.55, 7.97, 26.13], [1.57, 0.61, 26.16], [0.53, 9.56, 26.86], [2.96, 3.09, 26.71], [4.87, 11.6, 27.48], [1.34, 5.29, 27.6], [-0.36, 13.93, 27.82], [2.47, 7.75, 27.78], [5.51, 2.48, 27.77], [3.96, 13.35, 49.21], [1.76, 13.35, 48.4], [2.88, 1.02, 47.65], [1.78, 13.35, 46.24], [2.84, 1.01, 45.49], [3.88, 13.35, 44.75], [2.8, 1.02, 43.28], [3.85, 13.35, 42.54], [1.76, 13.35, 41.8], [3.84, 13.35, 40.33], [1.75, 13.35, 39.59], [2.81, 1.02, 38.84], [1.75, 13.35, 37.38], [2.8, 1.02, 36.63], [3.86, 13.35, 35.89], [2.73, 1.01, 34.45], [3.83, 13.31, 33.66], [1.82, 13.35, 32.83], [4.0, 13.26, 31.38], [1.71, 13.36, 30.73], [2.69, 1.01, 30.08], [3.96, 2.78, 49.21], [1.76, 2.78, 48.4], [2.88, 4.54, 47.65], [1.78, 2.78, 46.24], [2.84, 4.54, 45.49], [3.88, 2.78, 44.75], [2.8, 4.54, 43.28], [3.85, 2.78, 42.54], [1.76, 2.78, 41.8], [3.84, 2.78, 40.33], [1.75, 2.78, 39.59], [2.81, 4.54, 38.84], [1.75, 2.78, 37.38], [2.8, 4.54, 36.63], [3.86, 2.78, 35.89], [2.77, 4.56, 34.46], [3.84, 2.75, 33.71], [1.83, 2.81, 32.95], [3.89, 2.74, 31.53], [1.85, 2.77, 30.86], [2.83, 4.51, 30.12], [0.82, 1.02, 49.21], [4.9, 1.02, 48.4], [6.03, 2.78, 47.65], [4.93, 1.02, 46.24], [5.98, 2.78, 45.49], [0.74, 1.02, 44.75], [5.94, 2.78, 43.28], [0.71, 1.02, 42.54], [4.91, 1.02, 41.8], [0.7, 1.02, 40.33], [4.9, 1.02, 39.59], [5.95, 2.78, 38.84], [4.89, 1.02, 37.38], [5.95, 2.78, 36.63], [0.71, 1.02, 35.89], [5.94, 2.78, 34.38], [0.7, 1.01, 33.69], [4.79, 0.97, 32.98], [0.56, 1.16, 31.59], [4.88, 0.98, 30.77], [5.83, 2.83, 29.84], [3.96, 6.3, 49.21], [1.76, 6.3, 48.4], [2.88, 8.07, 47.65], [1.78, 6.3, 46.24], [2.84, 8.06, 45.49], [3.88, 6.3, 44.75], [2.8, 8.07, 43.28], [3.85, 6.3, 42.54], [1.76, 6.3, 41.8], [3.84, 6.3, 40.33], [1.75, 6.3, 39.59], [2.81, 8.07, 38.84], [1.75, 6.3, 37.38], [2.8, 8.07, 36.63], [3.86, 6.3, 35.89], [2.72, 8.06, 34.42], [3.78, 6.32, 33.67], [1.74, 6.25, 32.9], [3.75, 6.4, 31.49], [1.69, 6.26, 30.68], [2.58, 8.07, 29.82], [0.82, 4.54, 49.21], [4.9, 4.54, 48.4], [6.03, 6.3, 47.65], [4.93, 4.54, 46.24], [5.98, 6.3, 45.49], [0.74, 4.54, 44.75], [5.94, 6.3, 43.28], [0.71, 4.54, 42.54], [4.91, 4.54, 41.8], [0.7, 4.54, 40.33], [4.9, 4.54, 39.59], [5.95, 6.3, 38.84], [4.89, 4.54, 37.38], [5.95, 6.3, 36.63], [0.71, 4.54, 35.89], [5.93, 6.32, 34.41], [0.7, 4.56, 33.68], [4.83, 4.59, 32.94], [0.62, 4.47, 31.5], [4.85, 4.61, 30.82], [5.84, 6.32, 30.03], [3.96, 9.83, 49.21], [1.76, 9.83, 48.4], [2.88, 11.59, 47.65], [1.78, 9.83, 46.24], [2.84, 11.59, 45.49], [3.88, 9.83, 44.75], [2.8, 11.59, 43.28], [3.85, 9.83, 42.54], [1.76, 9.83, 41.8], [3.84, 9.83, 40.33], [1.75, 9.83, 39.59], [2.81, 11.59, 38.84], [1.75, 9.83, 37.38], [2.8, 11.59, 36.63], [3.86, 9.83, 35.89], [2.69, 11.59, 34.45], [3.79, 9.86, 33.68], [1.77, 9.87, 32.84], [3.83, 9.83, 31.39], [1.64, 9.85, 30.72], [2.56, 11.6, 30.02], [0.82, 8.07, 49.21], [4.9, 8.06, 48.4], [6.03, 9.83, 47.65], [4.93, 8.06, 46.24], [5.98, 9.82, 45.49], [0.74, 8.07, 44.75], [5.94, 9.83, 43.28], [0.71, 8.07, 42.54], [4.91, 8.07, 41.8], [0.7, 8.07, 40.33], [4.9, 8.07, 39.59], [5.95, 9.83, 38.84], [4.89, 8.07, 37.38], [5.95, 9.83, 36.63], [0.71, 8.07, 35.89], [5.98, 9.81, 34.41], [0.68, 8.06, 33.7], [4.85, 8.1, 32.96], [0.64, 8.03, 31.56], [4.96, 8.06, 30.83], [5.96, 9.72, 29.93], [0.82, 11.59, 49.21], [4.9, 11.59, 48.4], [6.03, 13.35, 47.65], [4.93, 11.59, 46.24], [5.98, 13.35, 45.49], [0.74, 11.59, 44.75], [5.94, 13.35, 43.28], [0.71, 11.59, 42.54], [4.91, 11.59, 41.8], [0.7, 11.59, 40.33], [4.9, 11.59, 39.59], [5.95, 13.35, 38.84], [4.89, 11.59, 37.38], [5.95, 13.35, 36.63], [0.71, 11.59, 35.89], [5.99, 13.36, 34.39], [0.64, 11.58, 33.65], [4.79, 11.56, 33.09], [0.44, 11.62, 31.5], [4.78, 11.48, 30.54], [-0.13, 13.56, 29.83]], "largest_force_eV_per_A": 0.071}, "notes_on_the_results": {"warnings": ["ZnSnSb₂'s bare levels, and so the dipole, are those of its partly filled plane, and may be far from a real surface's. So may the line-up, where the crystals hardly bond.", "r²SCAN all but closes ZnSnSb₂'s gap, so its edges are less sure.", "The joined cell has rearranged, moving an atom of Sb in ZnSnSb₂ by 1.3 Å, and another search could end elsewhere.", "Alone, the slab of ZnSnSb₂ has rearranged, moving an atom of Zn by 1.5 Å. Its bare levels are that slab's, and the work is measured against it."]}, "run_times": ["structure search with the learned potential PET-MAD and D3 (232 atoms): 935 s on 16 vCPUs (AMD EPYC).", "r²SCAN+rVV10 potentials and edges of a bulk crystal in our DFT code, 2 runs (3 to 8 atoms): 3 to 10 s each on 16 vCPUs (AMD EPYC).", "HSE06 band edges of a bulk crystal in our DFT code, 2 runs (3 to 8 atoms): 7 to 34 s each on 16 vCPUs (Intel Xeon).", "r²SCAN+rVV10 relaxation of a slab in our DFT code, 6 runs (64 to 232 atoms): 90 to 3,763 s each on 16 vCPUs (AMD EPYC, Intel Xeon).", "r²SCAN+rVV10 single point of a slab in our DFT code, 5 runs (64 to 232 atoms): 49 to 966 s each on 16 vCPUs (AMD EPYC, Intel Xeon)."]}